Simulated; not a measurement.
{"material": "F-43m AlSb(110) on C2/m Al₂O₃(100)", "family": "junctions of semiconductors and insulators", "design": {"substrate": "Al2O3 C2/m", "film": "AlSb", "fit": 1}, "method": "One abrupt interface between two stoichiometric slabs in vacuum, at 0 K, with the film strained to the substrate. Indices are on the axes of each space group's standard setting. Each crystal was relaxed beforehand in r²SCAN+rVV10 in VASP. The learned potential PET-MAD ranked its faces and endings, and with D3 chose the arrangement, and but for magnetic metals and some other magnets set the film's thinning and inner displacements and each slab's far face, which DFT holds as they are. r²SCAN+rVV10 in our DFT code (PAW, 480 eV, dipole correction) relaxed up to 6 Å on each side of the interface, and the same atoms of each slab alone, for up to three pairs of endings. The values are those of the pair with the highest work of separation less the cost of its two cuts, which is the potential's less what the bare slabs gain in DFT. Band edges are those of the unstrained bulk crystals in HSE06, plus any spin–orbit shift from r²SCAN in VASP, lined up by the atoms' potentials in each slab's middle, and followed to the interface along any field there.", "check_against_measurements": {"summary": "The valence offsets were compared with published measurements on 103 pairs, whatever face was measured, and the conduction offsets on 40, many of them derived from measured gaps. They were 0.91 and 0.93 eV off (root mean square). Half of the valence offsets were within 0.38 eV, but 19 missed by over 1 eV, and the worst by 3.9 eV. Sorted afterwards, those with a face that is said to be made neutral by a partly filled plane, or with a warning of a field, did no better than predicting no change, and those with a gap of over 6 eV were about 1.2 eV off. The work and the dipole are unchecked. About a fifth of the library was added after this comparison: most of its magnets, ordered alloys and semimetals, every crystal of over 24 atoms, and those with Pr, Nd or a noble gas.", "properties": {"valence offset": {"bar": "missed, with a mean error in a change of 0.92 eV, against a bar of 0.35 and 1.76 for predicting no change", "least_change_taken_as_resolved": "0.95 eV"}, "conduction offset": {"bar": "missed, with a mean error in a change of 0.70 eV, against a bar of 0.35 and 1.42 for predicting no change", "least_change_taken_as_resolved": "0.95 eV"}}}, "known_limit": "Our DFT code often warns that a k-mesh, which is shifted off Γ, lacks the crystal's symmetry. For 107 bulk crystals with that warning, the HSE06 gaps were within 0.1 eV of VASP's. Its effect on the slabs is untested.", "warnings": ["Nothing tests how far the two crystals would react in time, or whether this interface could be grown. Other faces, endings or oxygen contents can give very different values."], "substrate": {"formula": "Al2O3", "space_group": "C2/m", "lattice_lengths_A": [11.754, 2.903, 5.61], "face": "(100)", "cells_in_the_ending": 1, "outer_planes_before_relaxing": "AlO₂, Al at 0.9 Å, O₂ at 2.0 Å", "on_the_relaxed_bare_face": "each element's outermost atom lies at a depth of 0.0 Å for O and 0.3 Å for Al", "hse06_gap_eV": 6.64, "r2scan_rvv10_gap_without_spin_orbit_coupling_eV": 5.57, "spin_orbit_coupling_included": false, "bare_ionisation_energy_eV": 7.94, "bare_electron_affinity_eV": 1.3}, "film": {"formula": "AlSb", "space_group": "F-43m", "lattice_lengths_A": [6.165, 6.165, 6.165], "face": "(110)", "cells_in_the_ending": 1, "outer_planes_before_relaxing": "AlSb, AlSb at 2.2 Å", "on_the_relaxed_bare_face": "each element's outermost atom lies at a depth of 0.0 Å for Sb and 0.8 Å for Al", "note": "The lattice lengths are the unstrained crystal's, and the bare levels the strained film's.", "hse06_gap_eV": 1.55, "r2scan_rvv10_gap_without_spin_orbit_coupling_eV": 1.45, "spin_orbit_coupling_included": true, "bare_ionisation_energy_eV": 5.08, "bare_electron_affinity_eV": 3.53}, "fit": "3 cells of AlSb(110) on 5 of Al₂O₃(100), with [001] along [011], in 81.4 Å² and 266 atoms; the film is strained by +2.9% and −1.8% in the plane and −0.6% along its normal", "values": {"valence_offset_eV": 2.76, "conduction_offset_eV": -2.32, "work_of_separation_J_per_m2": 0.22, "shortest_distance_across_A": 3.37, "interface_dipole_eV": -0.09, "alignment": "straddling (type I), with the lower conduction edge in AlSb and the higher valence edge in AlSb"}, "standard_errors": {}, "definitions": {"valence_offset_eV": "The film's valence edge less the substrate's.", "conduction_offset_eV": "The film's conduction edge less the substrate's.", "work_of_separation_J_per_m2": "The energy to part the interface into two relaxed slabs, with the film still strained.", "shortest_distance_across_A": "The shortest distance between an atom of the substrate and one of the film.", "interface_dipole_eV": "How far joining raises the film's levels against the substrate's, from where a common vacuum level puts them."}, "search": ["the learned potential PET-MAD, with D3's dispersion, relaxed 32 placings, and has a work of separation of 0.18 J/m² for this one", "Al₂O₃ ends, before relaxing and in one cell of its face, in AlO₂, Al at 0.9 Å, O₂ at 2.0 Å", "AlSb ends, before relaxing and in one cell of its face, in AlSb, AlSb at 2.2 Å"], "other_endings": [], "bonding": "shortest distance across 3.37 Å (Sb–O, the film's atom first); contacts within 1.17 times their covalent radii and 0.7 Å of both atoms' shortest: none", "structure": {"cell_A": [[2.903, 5.61, 0.0], [-11.611, 5.61, 0.0], [0.0, 0.0, 60.48]], "symbols": "O O Al Al O O Al Al O O O O Al Al O O Al Al O O O O Al Al O O Al Al O O O O Al Al O O Al Al O O O O Al Al O O Al Al O O O O Al Al O O Al Al O O O O Al Al O O Al Al O O O O Al Al O O Al Al O O O O Al Al O O Al Al O O O O Al Al O O Al Al O O O O Al Al O O Al Al O O O O Al Al O O Al Al O O O O Al Al O O Al Al O O O O Al Al O O Al Al O O O O Al Al O O Al Al O O O O Al Al O O Al Al O O O O Al Al O O Al Al O O O O Al Al O O Al Al O O O O Al Al O O Al Al O O O O Al Al O O Al Al O O Al Sb Al Sb Al Sb Al Sb Al Sb Al Sb Al Sb Al Sb Al Sb Al Sb Al Sb Al Sb Al Sb Al Sb Al Sb Al Sb Al Sb Al Sb Al Sb Al Sb Al Sb Al Sb Al Sb Al Sb Al Sb Al Sb Al Sb Al Sb Al Sb Al Sb Al Sb Al Sb Al Sb", "substrate_atoms": 200, "positions_from_the_learned_potential_A": [[-7.26, 6.75, 7.04], [-7.26, 9.92, 7.07], [-8.71, 11.14, 7.3], [-7.26, 8.33, 7.88], [-8.71, 8.31, 8.9], [-8.71, 11.17, 9.12], [-10.16, 5.52, 10.09], [-8.71, 8.41, 10.78], [-7.26, 9.57, 10.87], [-7.26, 7.06, 10.98], [-8.71, 8.25, 12.72], [-5.81, 5.72, 12.85], [-7.26, 6.89, 12.89], [-8.71, 9.77, 13.66], [-7.26, 9.72, 14.64], [-7.26, 7.02, 14.75], [-8.71, 6.97, 15.73], [-7.26, 9.84, 16.5], [-8.71, 11.02, 16.54], [-5.81, 8.49, 16.67], [-7.26, 9.67, 18.42], [-7.26, 7.14, 18.55], [-8.71, 8.32, 18.6], [-10.16, 5.59, 19.36], [-8.71, 11.15, 20.34], [-8.71, 8.44, 20.45], [-7.26, 8.39, 21.44], [-8.71, 5.66, 22.2], [-7.26, 6.84, 22.25], [-7.26, 9.92, 22.37], [-8.7, 11.1, 24.13], [-5.81, 8.59, 24.23], [-7.26, 9.75, 24.32], [-8.71, 7.03, 25.02], [-7.25, 6.99, 25.99], [-7.25, 9.85, 26.21], [-8.71, 4.22, 27.22], [-7.25, 7.02, 27.81], [-5.8, 8.24, 28.05], [-5.79, 5.8, 28.03], [-4.35, 6.75, 7.04], [-7.26, 4.31, 7.07], [-8.71, 5.53, 7.3], [-4.35, 8.33, 7.88], [-5.81, 8.31, 8.9], [-8.71, 5.56, 9.12], [-7.26, 5.52, 10.09], [-5.8, 8.41, 10.78], [-7.26, 3.97, 10.87], [-4.35, 7.06, 10.98], [-5.81, 8.25, 12.72], [-2.9, 5.72, 12.85], [-4.35, 6.89, 12.89], [-5.81, 9.77, 13.66], [-7.26, 4.11, 14.64], [-4.35, 7.02, 14.75], [-5.81, 6.97, 15.73], [-7.26, 4.23, 16.5], [-8.71, 5.41, 16.54], [-5.81, 2.88, 16.67], [-7.26, 4.06, 18.42], [-4.35, 7.14, 18.55], [-5.81, 8.32, 18.6], [-7.26, 5.59, 19.36], [-8.71, 5.54, 20.34], [-5.81, 8.44, 20.45], [-4.35, 8.39, 21.44], [-5.81, 5.66, 22.2], [-4.35, 6.84, 22.25], [-7.26, 4.31, 22.37], [-8.71, 5.49, 24.13], [-5.81, 2.98, 24.22], [-7.26, 4.15, 24.31], [-5.81, 7.03, 25.01], [-4.35, 7.0, 25.97], [-7.26, 4.23, 26.2], [-5.8, 4.22, 27.2], [-4.35, 7.02, 27.79], [-2.9, 8.25, 28.04], [-2.9, 5.8, 28.05], [-1.45, 6.75, 7.04], [-4.35, 4.31, 7.07], [-5.81, 5.53, 7.3], [-4.35, 2.72, 7.88], [-2.9, 8.31, 8.9], [-5.8, 5.56, 9.12], [-4.35, 5.52, 10.09], [-2.9, 8.41, 10.78], [-4.35, 3.97, 10.87], [-1.45, 7.06, 10.98], [-2.9, 8.25, 12.72], [-0.0, 5.72, 12.85], [-1.45, 6.89, 12.89], [-5.81, 4.16, 13.66], [-4.35, 4.11, 14.64], [-1.45, 7.02, 14.75], [-2.9, 6.97, 15.73], [-4.35, 4.23, 16.5], [-5.81, 5.41, 16.54], [-2.9, 2.88, 16.67], [-4.35, 4.06, 18.42], [-1.45, 7.14, 18.55], [-2.9, 8.32, 18.6], [-4.35, 5.59, 19.36], [-5.81, 5.54, 20.34], [-5.81, 2.83, 20.45], [-4.35, 2.78, 21.44], [-2.9, 5.66, 22.2], [-1.45, 6.84, 22.25], [-4.35, 4.31, 22.37], [-5.81, 5.49, 24.12], [-2.9, 2.98, 24.23], [-4.35, 4.15, 24.31], [-2.9, 7.03, 25.0], [-1.45, 6.99, 25.97], [-4.36, 4.24, 26.19], [-2.9, 4.23, 27.2], [-1.45, 7.02, 27.78], [-2.91, 2.63, 28.0], [-0.0, 5.8, 28.06], [-10.16, 6.75, 7.04], [1.45, 4.31, 7.07], [0.0, 5.53, 7.3], [-10.16, 8.33, 7.88], [0.0, 2.7, 8.9], [0.0, 5.56, 9.12], [1.45, 5.52, 10.09], [0.0, 2.8, 10.78], [1.45, 3.97, 10.87], [-10.16, 7.06, 10.98], [0.0, 2.64, 12.72], [-8.71, 5.72, 12.85], [-10.16, 6.89, 12.89], [0.0, 4.16, 13.66], [1.45, 4.11, 14.64], [-10.16, 7.02, 14.75], [-0.0, 1.36, 15.73], [1.45, 4.23, 16.5], [-0.0, 5.41, 16.54], [-8.71, 8.49, 16.67], [1.45, 4.06, 18.42], [-10.16, 7.14, 18.55], [-0.0, 2.71, 18.6], [1.45, 5.59, 19.36], [-0.0, 5.54, 20.34], [-0.0, 2.83, 20.45], [-10.16, 8.39, 21.44], [0.0, 0.05, 22.2], [-10.16, 6.84, 22.25], [1.45, 4.31, 22.37], [0.0, 5.49, 24.12], [-8.71, 8.59, 24.24], [1.45, 4.14, 24.32], [0.01, 1.42, 25.02], [-10.16, 6.99, 26.0], [1.45, 4.24, 26.2], [-8.71, 9.83, 27.21], [-10.16, 7.02, 27.84], [-8.7, 8.25, 28.04], [-8.7, 5.79, 28.07], [-1.45, 1.14, 7.04], [-1.45, 4.31, 7.07], [-2.9, 5.53, 7.3], [-1.45, 2.72, 7.88], [-2.9, 2.7, 8.9], [-2.9, 5.56, 9.12], [-1.45, 5.52, 10.09], [-2.9, 2.8, 10.78], [-1.45, 3.97, 10.87], [-1.45, 1.45, 10.98], [-2.9, 2.64, 12.72], [-0.0, 0.11, 12.85], [-1.45, 1.28, 12.89], [-2.9, 4.16, 13.66], [-1.45, 4.11, 14.64], [-1.45, 1.41, 14.75], [0.0, 6.97, 15.73], [-1.45, 4.23, 16.5], [-2.9, 5.41, 16.54], [-0.0, 2.88, 16.67], [-1.45, 4.06, 18.42], [-1.45, 1.53, 18.55], [-2.9, 2.71, 18.6], [-1.45, 5.59, 19.36], [-2.9, 5.54, 20.34], [-2.9, 2.83, 20.45], [-1.45, 2.78, 21.44], [-0.0, 5.66, 22.2], [-1.45, 1.23, 22.25], [-1.45, 4.31, 22.37], [-2.9, 5.49, 24.12], [0.0, 2.98, 24.24], [-1.45, 4.14, 24.31], [-2.9, 1.42, 25.0], [-1.45, 1.38, 25.97], [-1.45, 4.25, 26.2], [-0.0, 4.23, 27.21], [-1.45, 1.41, 27.78], [-0.01, 2.64, 28.02], [-0.01, 0.19, 28.06], [-1.39, 1.28, 52.63], [-2.76, 3.36, 53.44], [-2.08, 4.55, 51.13], [0.56, 5.04, 51.01], [-1.58, 0.84, 48.86], [-2.8, 3.21, 48.9], [-2.07, 4.57, 46.71], [0.57, 5.06, 46.71], [-1.59, 0.83, 44.54], [-2.81, 3.19, 44.54], [-2.07, 4.57, 42.38], [0.57, 5.06, 42.38], [-1.59, 0.83, 40.21], [-2.81, 3.19, 40.21], [-2.07, 4.57, 38.04], [0.57, 5.06, 38.04], [-1.57, 0.84, 35.89], [-2.8, 3.2, 35.87], [-2.08, 4.53, 33.63], [0.57, 5.03, 33.75], [-1.4, 1.28, 32.12], [-2.74, 3.38, 31.34], [-5.26, 3.15, 52.63], [-6.63, 5.23, 53.44], [-5.95, 6.42, 51.13], [-3.31, 6.91, 51.01], [-5.45, 2.71, 48.86], [-6.67, 5.08, 48.9], [-5.94, 6.44, 46.71], [-3.3, 6.93, 46.71], [-5.46, 2.7, 44.54], [-6.68, 5.06, 44.54], [-5.94, 6.44, 42.38], [-3.3, 6.93, 42.38], [-5.46, 2.7, 40.21], [-6.68, 5.06, 40.21], [-5.94, 6.44, 38.04], [-3.3, 6.93, 38.04], [-5.45, 2.71, 35.89], [-6.67, 5.07, 35.87], [-5.95, 6.4, 33.63], [-3.3, 6.9, 33.74], [-5.24, 3.16, 32.13], [-6.64, 5.22, 31.36], [-9.13, 5.02, 52.63], [-10.5, 7.1, 53.44], [-9.82, 8.29, 51.13], [-7.18, 8.78, 51.01], [-9.32, 4.58, 48.86], [-10.54, 6.95, 48.9], [-9.81, 8.31, 46.71], [-7.17, 8.8, 46.71], [-9.33, 4.57, 44.54], [-10.56, 6.93, 44.54], [-9.81, 8.31, 42.38], [-7.17, 8.8, 42.38], [-9.33, 4.57, 40.21], [-10.56, 6.93, 40.21], [-9.81, 8.31, 38.04], [-7.17, 8.8, 38.04], [-9.32, 4.59, 35.89], [-10.54, 6.96, 35.84], [-9.82, 8.28, 33.58], [-7.18, 8.76, 33.76], [-9.13, 4.99, 32.12], [-10.51, 7.04, 31.32]], "relaxed_positions_A": [[-7.26, 6.75, 7.04], [-7.26, 9.92, 7.07], [-8.71, 11.14, 7.3], [-7.26, 8.33, 7.88], [-8.71, 8.31, 8.9], [-8.71, 11.17, 9.12], [-10.16, 5.52, 10.09], [-8.71, 8.41, 10.78], [-7.26, 9.57, 10.87], [-7.26, 7.06, 10.98], [-8.71, 8.25, 12.72], [-5.81, 5.72, 12.85], [-7.26, 6.89, 12.89], [-8.71, 9.77, 13.66], [-7.26, 9.72, 14.64], [-7.26, 7.02, 14.75], [-8.71, 6.97, 15.73], [-7.26, 9.84, 16.5], [-8.71, 11.02, 16.54], [-5.81, 8.49, 16.67], [-7.26, 9.67, 18.42], [-7.26, 7.14, 18.55], [-8.71, 8.32, 18.6], [-10.16, 5.59, 19.36], [-8.71, 11.15, 20.34], [-8.71, 8.44, 20.45], [-7.26, 8.39, 21.44], [-8.71, 5.66, 22.2], [-7.26, 6.84, 22.25], [-7.26, 9.92, 22.37], [-8.71, 11.1, 24.13], [-5.81, 8.59, 24.24], [-7.26, 9.75, 24.32], [-8.71, 7.03, 25.04], [-7.25, 6.99, 26.0], [-7.25, 9.85, 26.21], [-8.71, 4.22, 27.22], [-7.25, 7.02, 27.82], [-5.8, 8.25, 28.05], [-5.79, 5.8, 28.03], [-4.35, 6.75, 7.04], [-7.26, 4.31, 7.07], [-8.71, 5.53, 7.3], [-4.35, 8.33, 7.88], [-5.81, 8.31, 8.9], [-8.71, 5.56, 9.12], [-7.26, 5.52, 10.09], [-5.8, 8.41, 10.78], [-7.26, 3.97, 10.87], [-4.35, 7.06, 10.98], [-5.81, 8.25, 12.72], [-2.9, 5.72, 12.85], [-4.35, 6.89, 12.89], [-5.81, 9.77, 13.66], [-7.26, 4.11, 14.64], [-4.35, 7.02, 14.75], [-5.81, 6.97, 15.73], [-7.26, 4.23, 16.5], [-8.71, 5.41, 16.54], [-5.81, 2.88, 16.67], [-7.26, 4.06, 18.42], [-4.35, 7.14, 18.55], [-5.81, 8.32, 18.6], [-7.26, 5.59, 19.36], [-8.71, 5.54, 20.34], [-5.81, 8.44, 20.45], [-4.35, 8.39, 21.44], [-5.81, 5.66, 22.2], [-4.35, 6.84, 22.25], [-7.26, 4.31, 22.37], [-8.71, 5.49, 24.13], [-5.81, 2.98, 24.24], [-7.26, 4.14, 24.32], [-5.81, 7.03, 25.02], [-4.35, 7.0, 25.98], [-7.26, 4.23, 26.2], [-5.8, 4.22, 27.21], [-4.35, 7.02, 27.8], [-2.9, 8.25, 28.04], [-2.9, 5.8, 28.05], [-1.45, 6.75, 7.04], [-4.35, 4.31, 7.07], [-5.81, 5.53, 7.3], [-4.35, 2.72, 7.88], [-2.9, 8.31, 8.9], [-5.8, 5.56, 9.12], [-4.35, 5.52, 10.09], [-2.9, 8.41, 10.78], [-4.35, 3.97, 10.87], [-1.45, 7.06, 10.98], [-2.9, 8.25, 12.72], [0.0, 5.72, 12.85], [-1.45, 6.89, 12.89], [-5.81, 4.16, 13.66], [-4.35, 4.11, 14.64], [-1.45, 7.02, 14.75], [-2.9, 6.97, 15.73], [-4.35, 4.23, 16.5], [-5.81, 5.41, 16.54], [-2.9, 2.88, 16.67], [-4.35, 4.06, 18.42], [-1.45, 7.14, 18.55], [-2.9, 8.32, 18.6], [-4.35, 5.59, 19.36], [-5.81, 5.54, 20.34], [-5.81, 2.83, 20.45], [-4.35, 2.78, 21.44], [-2.9, 5.66, 22.2], [-1.45, 6.84, 22.25], [-4.35, 4.31, 22.37], [-5.81, 5.49, 24.13], [-2.9, 2.98, 24.24], [-4.35, 4.14, 24.32], [-2.9, 7.03, 25.01], [-1.45, 6.99, 25.98], [-4.35, 4.24, 26.2], [-2.9, 4.22, 27.21], [-1.45, 7.01, 27.8], [-2.91, 2.63, 28.0], [-0.0, 5.8, 28.07], [-10.16, 6.75, 7.04], [1.45, 4.31, 7.07], [0.0, 5.53, 7.3], [-10.16, 8.33, 7.88], [0.0, 2.7, 8.9], [0.0, 5.56, 9.12], [1.45, 5.52, 10.09], [0.0, 2.8, 10.78], [1.45, 3.97, 10.87], [-10.16, 7.06, 10.98], [0.0, 2.64, 12.72], [-8.71, 5.72, 12.85], [-10.16, 6.89, 12.89], [0.0, 4.16, 13.66], [1.45, 4.11, 14.64], [-10.16, 7.02, 14.75], [0.0, 1.36, 15.73], [1.45, 4.23, 16.5], [0.0, 5.41, 16.54], [-8.71, 8.49, 16.67], [1.45, 4.06, 18.42], [-10.16, 7.14, 18.55], [0.0, 2.71, 18.6], [1.45, 5.59, 19.36], [0.0, 5.54, 20.34], [0.0, 2.83, 20.45], [-10.16, 8.39, 21.44], [0.0, 0.05, 22.2], [-10.16, 6.84, 22.25], [1.45, 4.31, 22.37], [0.0, 5.48, 24.13], [-8.71, 8.58, 24.25], [1.45, 4.14, 24.32], [0.01, 1.42, 25.03], [-10.16, 6.99, 26.02], [1.45, 4.24, 26.21], [-8.71, 9.83, 27.22], [-10.16, 7.02, 27.86], [-8.7, 8.25, 28.04], [-8.7, 5.79, 28.07], [-1.45, 1.14, 7.04], [-1.45, 4.31, 7.07], [-2.9, 5.53, 7.3], [-1.45, 2.72, 7.88], [-2.9, 2.7, 8.9], [-2.9, 5.56, 9.12], [-1.45, 5.52, 10.09], [-2.9, 2.8, 10.78], [-1.45, 3.97, 10.87], [-1.45, 1.45, 10.98], [-2.9, 2.64, 12.72], [0.0, 0.11, 12.85], [-1.45, 1.28, 12.89], [-2.9, 4.16, 13.66], [-1.45, 4.11, 14.64], [-1.45, 1.41, 14.75], [0.0, 6.97, 15.73], [-1.45, 4.23, 16.5], [-2.9, 5.41, 16.54], [0.0, 2.88, 16.67], [-1.45, 4.06, 18.42], [-1.45, 1.53, 18.55], [-2.9, 2.71, 18.6], [-1.45, 5.59, 19.36], [-2.9, 5.54, 20.34], [-2.9, 2.83, 20.45], [-1.45, 2.78, 21.44], [0.0, 5.66, 22.2], [-1.45, 1.23, 22.25], [-1.45, 4.31, 22.37], [-2.9, 5.49, 24.13], [0.0, 2.97, 24.25], [-1.45, 4.14, 24.32], [-2.9, 1.42, 25.01], [-1.45, 1.38, 25.98], [-1.45, 4.25, 26.2], [-0.0, 4.22, 27.22], [-1.45, 1.41, 27.8], [-0.02, 2.64, 28.02], [-0.01, 0.18, 28.06], [-1.38, 1.28, 52.61], [-2.75, 3.36, 53.42], [-2.07, 4.55, 51.12], [0.57, 5.04, 51.0], [-1.57, 0.85, 48.85], [-2.79, 3.21, 48.88], [-2.06, 4.57, 46.7], [0.58, 5.06, 46.7], [-1.58, 0.83, 44.53], [-2.81, 3.19, 44.53], [-2.06, 4.57, 42.36], [0.58, 5.06, 42.36], [-1.58, 0.83, 40.19], [-2.81, 3.19, 40.19], [-2.06, 4.57, 38.03], [0.58, 5.06, 38.03], [-1.57, 0.84, 35.88], [-2.8, 3.2, 35.85], [-2.08, 4.54, 33.62], [0.56, 5.03, 33.72], [-1.41, 1.26, 32.07], [-2.73, 3.39, 31.28], [-5.26, 3.15, 52.61], [-6.63, 5.23, 53.42], [-5.94, 6.42, 51.12], [-3.3, 6.91, 51.0], [-5.44, 2.72, 48.85], [-6.66, 5.08, 48.88], [-5.94, 6.44, 46.7], [-3.29, 6.93, 46.7], [-5.45, 2.7, 44.53], [-6.68, 5.06, 44.53], [-5.94, 6.44, 42.36], [-3.29, 6.93, 42.36], [-5.45, 2.7, 40.19], [-6.68, 5.06, 40.19], [-5.94, 6.44, 38.03], [-3.29, 6.93, 38.03], [-5.45, 2.7, 35.88], [-6.67, 5.07, 35.85], [-5.95, 6.4, 33.63], [-3.31, 6.91, 33.71], [-5.24, 3.14, 32.07], [-6.63, 5.24, 31.32], [-9.13, 5.02, 52.61], [-10.5, 7.1, 53.42], [-9.81, 8.29, 51.12], [-7.17, 8.78, 51.0], [-9.31, 4.59, 48.85], [-10.53, 6.95, 48.88], [-9.81, 8.31, 46.7], [-7.16, 8.8, 46.7], [-9.32, 4.57, 44.53], [-10.55, 6.93, 44.53], [-9.81, 8.31, 42.36], [-7.16, 8.8, 42.36], [-9.32, 4.57, 40.19], [-10.55, 6.93, 40.19], [-9.81, 8.31, 38.03], [-7.16, 8.8, 38.03], [-9.32, 4.58, 35.88], [-10.54, 6.95, 35.83], [-9.82, 8.29, 33.59], [-7.18, 8.76, 33.73], [-9.13, 4.96, 32.08], [-10.5, 7.06, 31.3]], "largest_force_eV_per_A": 0.055}, "run_times": ["structure search with the learned potential PET-MAD and D3 (266 atoms): 1,738 s on 16 vCPUs (AMD EPYC).", "r²SCAN+rVV10 potentials and edges of a bulk crystal in our DFT code, 2 runs (2 to 10 atoms): 5 to 8 s each on 16 vCPUs (AMD EPYC, Intel Xeon).", "HSE06 band edges of a bulk crystal in our DFT code, 2 runs (2 to 10 atoms): 15 to 27 s each on 16 vCPUs (AMD EPYC, Intel Xeon).", "r²SCAN+rVV10 relaxation of a slab in our DFT code, 3 runs (66 to 266 atoms): 41 to 626 s each on 16 vCPUs (AMD EPYC).", "r²SCAN+rVV10 single point of a slab in our DFT code, 3 runs (66 to 266 atoms): 51 to 289 s each on 16 vCPUs (AMD EPYC, Intel Xeon)."]}